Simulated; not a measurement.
{"material": "amorphous Si₈₂Mg₁₈ oxide", "family": "silicate, aluminate and oxynitride glasses", "design": {"Al": 0, "Mg": 18, "Sr": 0, "La": 0, "Y": 0, "Sc": 0, "Ta": 0, "Ti": 0, "nitrogen": 0}, "nominal_atomic_percent": {"Si": 29.08, "Mg": 6.38, "O": 64.54}, "method": "One small cell of this glass, which a learned potential quenched from the melt. r²SCAN in the DFT code relaxed the atoms without spin, in a cell whose volume the potential had set, and HSE06 was run on the result. A gap lies between a cell's highest filled and lowest empty levels at Γ, so tail and defect states count. The formation energy is from the elements' crystals and O₂ and N₂ molecules, with no correction. The quench is many orders of magnitude faster than any real melt's, and the glass has no hydrogen or pores, so a deposited film may be denser or lighter. This composition may crystallise or unmix when it is really melted.", "check_against_measurements": "None of these values has been checked against measurements.", "atoms_in_the_cell": {"Mg": 5, "O": 51, "Si": 23}, "shows_crystalline_order": false, "formation_energy_ev_per_atom": -2.88, "r2scan_gap_ev": 4.779, "hse06_gap_ev": 5.832, "relaxation": {"converged": true, "steps": 8, "energy_change_ev": -0.1, "largest_force_left_ev_per_angstrom": 0.017}, "structure_from_the_learned_potential": {"cubic_cell_side_angstrom": 10.512, "positions_angstrom": {"Mg": [[5.232, 1.091, 2.239], [7.125, 6.463, 8.596], [1.506, 3.242, 0.132], [8.366, 1.916, 6.763], [5.64, 0.941, 9.176]], "O": [[0.402, 5.339, 7.887], [0.949, 5.062, 5.252], [3.185, 3.656, 0.987], [7.305, 6.289, 6.329], [10.054, 7.086, 9.633], [9.738, 8.606, 1.205], [6.414, 8.714, 6.657], [7.364, 1.837, 2.656], [1.778, 0.175, 8.324], [3.039, 1.426, 2.609], [0.86, 7.399, 6.24], [0.781, 2.111, 1.519], [4.868, 3.047, 2.992], [2.527, 6.565, 3.712], [5.648, 0.235, 0.536], [0.143, 1.612, 6.763], [0.063, 4.718, 0.041], [8.906, 8.275, 5.984], [4.893, 5.739, 2.892], [2.479, 3.908, 3.576], [7.013, 7.897, 4.15], [4.537, 6.777, 5.379], [0.547, 5.442, 2.573], [6.712, 4.141, 1.673], [8.432, 5.165, 8.974], [8.012, 10.245, 10.421], [6.659, 4.558, 4.343], [5.338, 4.692, 6.691], [7.867, 3.699, 6.519], [2.815, 5.723, 7.063], [6.25, 10.333, 3.493], [3.821, 9.257, 7.289], [1.001, 10.081, 2.433], [8.014, 0.967, 5.177], [5.737, 9.245, 9.159], [8.157, 2.364, 0.201], [0.44, 9.86, 5.601], [7.437, 1.325, 8.437], [7.566, 7.842, 10.059], [4.539, 8.301, 3.303], [4.267, 1.228, 7.998], [5.052, 6.967, 7.969], [1.359, 2.776, 8.846], [9.187, 3.761, 2.17], [2.59, 0.766, 5.964], [10.348, 8.124, 3.782], [9.929, 0.97, 9.195], [0.85, 1.514, 4.14], [8.84, 6.23, 1.321], [8.887, 10.216, 3.021], [6.497, 8.57, 1.57]], "Si": [[6.84, 4.7, 5.959], [3.285, 3.09, 2.45], [9.0, 7.509, 0.296], [6.088, 8.737, 3.104], [5.215, 8.623, 7.753], [9.962, 5.506, 9.165], [1.015, 0.836, 5.578], [4.099, 6.829, 3.812], [5.814, 4.416, 2.992], [7.75, 0.606, 3.699], [10.127, 9.25, 2.612], [10.411, 8.381, 5.394], [8.415, 1.111, 9.703], [6.63, 9.377, 0.124], [7.886, 3.004, 1.636], [1.356, 1.143, 2.616], [4.364, 5.98, 6.781], [1.24, 5.872, 6.632], [3.159, 0.271, 7.426], [7.401, 7.815, 5.722], [1.584, 5.238, 3.771], [0.722, 1.438, 8.352], [9.909, 5.044, 1.543]]}}, "structure_relaxed_by_dft": {"cubic_cell_side_angstrom": 10.512, "positions_angstrom": {"Mg": [[5.176, 1.056, 2.238], [7.119, 6.45, 8.623], [1.537, 3.232, 0.098], [8.371, 1.893, 6.771], [5.609, 1.012, 9.161]], "O": [[0.41, 5.344, 7.878], [0.945, 5.072, 5.256], [3.204, 3.605, 0.983], [7.278, 6.283, 6.33], [10.094, 7.1, 9.637], [9.744, 8.62, 1.203], [6.412, 8.733, 6.638], [7.403, 1.85, 2.705], [1.754, 0.165, 8.278], [3.023, 1.415, 2.627], [0.856, 7.423, 6.244], [0.804, 2.1, 1.488], [4.86, 3.01, 2.988], [2.543, 6.552, 3.745], [5.659, 0.275, 0.521], [0.106, 1.607, 6.761], [0.084, 4.714, 0.034], [8.895, 8.255, 5.986], [4.87, 5.696, 2.873], [2.495, 3.899, 3.592], [7.021, 7.898, 4.138], [4.592, 6.732, 5.355], [0.593, 5.429, 2.557], [6.724, 4.123, 1.699], [8.45, 5.183, 8.982], [8.036, 10.25, 10.447], [6.599, 4.531, 4.379], [5.342, 4.688, 6.765], [7.852, 3.676, 6.535], [2.824, 5.775, 7.042], [6.234, 10.331, 3.476], [3.827, 9.277, 7.269], [0.988, 10.084, 2.461], [7.971, 0.908, 5.218], [5.75, 9.269, 9.146], [8.162, 2.37, 0.227], [0.386, 9.878, 5.551], [7.431, 1.345, 8.461], [7.595, 7.848, 10.053], [4.55, 8.275, 3.286], [4.226, 1.253, 7.983], [5.068, 6.989, 7.959], [1.397, 2.761, 8.813], [9.212, 3.772, 2.191], [2.558, 0.765, 5.938], [10.325, 8.101, 3.781], [9.932, 1.026, 9.208], [0.807, 1.55, 4.128], [8.875, 6.23, 1.294], [8.879, 10.197, 3.041], [6.485, 8.579, 1.552]], "Si": [[6.823, 4.682, 5.986], [3.277, 3.072, 2.45], [9.032, 7.518, 0.285], [6.094, 8.734, 3.094], [5.22, 8.65, 7.746], [9.977, 5.526, 9.173], [0.978, 0.854, 5.567], [4.12, 6.802, 3.804], [5.798, 4.378, 3.001], [7.743, 0.599, 3.724], [10.124, 9.243, 2.624], [10.395, 8.384, 5.387], [8.417, 1.123, 9.715], [6.635, 9.414, 0.114], [7.913, 3.0, 1.668], [1.334, 1.153, 2.617], [4.384, 5.991, 6.782], [1.243, 5.896, 6.629], [3.14, 0.287, 7.402], [7.385, 7.804, 5.719], [1.6, 5.222, 3.782], [0.724, 1.441, 8.339], [9.939, 5.043, 1.534]]}}, "run_times": ["a learned potential's quench at 7 K/ps in LAMMPS, 4 melts to a run, 4 runs (398 to 401 atoms): 4,065 to 4,146 s each on 4 vCPUs (AMD EPYC).", "a learned potential's quench of 6 small cells in LAMMPS (79 atoms): 232 s on 4 vCPUs (AMD EPYC).", "r²SCAN relaxation, 6 runs (79 atoms): 32 to 89 s each on 16 vCPUs (Intel Xeon).", "r²SCAN single point, 6 runs (79 atoms): 9 to 13 s each on 16 vCPUs (Intel Xeon).", "HSE06 single point, 6 runs (79 atoms): 25 to 46 s each on 16 vCPUs (Intel Xeon)."]}